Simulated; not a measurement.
{"formula": "NbPd12Al3", "space_group": "P4/mmm", "property": "orbital make-up of the electronic states", "method": {"name": "r²SCAN, with Löwdin's projections of the states", "program": "our DFT code", "known_error": "In our tests on 61 crystals, our DFT code and VASP agreed within 0.05 eV on a centre and 1 point on a share nine times in ten, but another choice of orbitals often changes a share by 10 to 60% of itself, and typically moves a centre by 0.1 eV, or by 0.3 for an early metal's d and 0.7 for a metal's p."}, "notes": ["Our DFT code projects the states on free atoms' orbitals, made orthogonal by Löwdin's method, and our own script averages over energy, so counts and shares are approximate.", "A shell's centre is the mean energy of the middle 80% of its filled states, over all its element's atoms, and its marks are the means around their 10% and 90% points. Its count includes its share of the bonds, so a formally empty shell has one too.", "Energies are from the Fermi level, and states are counted down to −12 eV, or −17 for Nb 4d and Al 3p. A shell may have gaps between its marks, so its centre is a mean and needn't be a level. Weight in a distant band can pull a mark far out, and the centre too.", "Densities of states are of both spins, and are converged to about 5%, except beside narrow peaks and in dips. Those at the Fermi level are averaged over about 0.1 eV, so beside a steep edge they take in its tail.", "The rest of the states lies in shells that aren't named, such as most elements' outer s, or in no orbital, as between the atoms. Most metals' empty p shells aren't projected on, so their neighbours' counts and shares take in part of that weight."], "structure": {"cell": {"a": 3.898, "c": 15.495}, "sites": [["Nb", "1a", 0, 0, 0], ["Pd", "1c", 0.5, 0.5, 0], ["Pd", "1d", 0.5, 0.5, 0.5], ["Pd", "2h", 0.5, 0.5, 0.2503], ["Pd", "4i", 0, 0.5, 0.1253], ["Pd", "4i", 0, 0.5, 0.3757], ["Al", "1b", 0, 0, 0.5], ["Al", "2g", 0, 0, 0.2583]], "relaxed_in": "r²SCAN", "starting_structure": "a guess, made by putting other elements into a known structure and scaling its cell"}, "values": {"filled_shells": {"Nb 4d": {"electrons_per_atom": 3.9, "centre_eV": -3.29, "lower_mark_eV": -5.5, "upper_mark_eV": -0.7}, "Pd 4d": {"electrons_per_atom": 9.3, "centre_eV": -2.98, "lower_mark_eV": -5.0, "upper_mark_eV": -1.0}, "Al 3p": {"electrons_per_atom": 1.9, "centre_eV": -3.89, "lower_mark_eV": -6.0, "upper_mark_eV": -1.2}}, "states_at_the_fermi_level_per_eV_per_atom": 0.46, "mean_states_per_eV_per_atom_in_ranges_from_the_fermi_level": {"−1.5 to 0 eV": 1.01, "−0.3 to 0 eV": 0.68, "0 to 0.3 eV": 0.3, "0 to 1.5 eV": 0.41}, "shares_at_the_fermi_level_percent": {"Pd 4d": 73, "Al 3p": 6, "Nb 4d": 5, "the rest": 16}, "states_at_the_fermi_level_per_eV_per_atom_of_its_element": {"Nb 4d": 0.39, "Pd 4d": 0.45, "Al 3p": 0.14}}, "ground_state": {"method": "r²SCAN", "program": "our DFT code", "energy_above_hull_meV_per_atom": 21, "magnetic_order": "none"}, "notes_on_the_results": {"notes": ["Within 1.5 eV of the Fermi level the density of states, per eV and atom and averaged over about 0.1 eV, is highest (1.45) at the lower end of that range. Within 1.5 eV of the Fermi level it is lowest (0.15) at +0.40 eV."]}, "run_times": {"this_property": ["Our DFT code, r²SCAN single point with density of states (16 atoms, 243 k-points, 1,445-point k-mesh for the density of states): 37 s on 16 vCPUs (Intel Xeon)."]}}